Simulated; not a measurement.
{"series": "Pairs of an interstitial O with a defect on a site of Y in bixbyite Y2O3, at the charge +1", "what_changes": "the partner", "about": "These values are gathered from the members' own records, and the series may have further members that aren't given here. A pair of members is compared in the methods that have both. The methods disagree on it if two put it in opposite orders, each by more than any stated margin, and it's otherwise too close to tell if one is within that margin. Signs are counted likewise. A percentage is null where the mean size is within the margin. Agreement between methods doesn't show that they're right.", "quantities": [{"quantity": "the relaxation volume with the Fermi level tied to the conduction band's edge, in Å³", "methods_and_checks": ["Plane-wave PAW DFT, from supercells' stresses, with each method on its own lattice. Against measurements, and as a share of their mean size, HSE06 missed the volumes of 12 dopants in Si, Ge, GaAs and diamond by 20% on average, the pressure shifts of 16 levels in Si, Ge, GaAs and InP by 19%, and the traceless dipoles of 6 defects in Si and diamond by 26%, with every clear sign right. Most of those levels' shifts are largely the band's own. No other host was checked, and so no oxide or nitride."], "members": [{"member": "Ge on a site of Y", "HSE06": -0.5, "DD-r²SCAN": -1.5, "r²SCAN": -1.0}, {"member": "Hf on a site of Y", "HSE06": 4.7, "DD-r²SCAN": 4.3, "r²SCAN": 4.0}, {"member": "Si on a site of Y", "HSE06": 1.6, "DD-r²SCAN": 0.7, "r²SCAN": 0.8}, {"member": "Zr on a site of Y", "HSE06": 5.2, "DD-r²SCAN": 5.0, "r²SCAN": 5.0}], "agreement": {"margin": 0.7, "all methods": {"on_each_member's_sign": {"agree": 2, "disagree": 0, "too_close_to_tell": 2}, "on_each_pair's_order": {"agree": 5, "disagree": 0, "too_close_to_tell": 1}}, "DD-r²SCAN against HSE06": {"on_each_member's_sign": {"agree": 2, "disagree": 0, "too_close_to_tell": 2}, "on_each_pair's_order": {"agree": 5, "disagree": 0, "too_close_to_tell": 1}, "mean_difference": -0.625, "mean_absolute_difference_as_percent_of_the_mean_size": 20.8, "mean_absolute_difference_in_changes_between_members_as_percent_of_their_mean_size": 14.4}, "r²SCAN against HSE06": {"on_each_member's_sign": {"agree": 3, "disagree": 0, "too_close_to_tell": 1}, "on_each_pair's_order": {"agree": 5, "disagree": 0, "too_close_to_tell": 1}, "mean_difference": -0.55, "mean_absolute_difference_as_percent_of_the_mean_size": 18.3, "mean_absolute_difference_in_changes_between_members_as_percent_of_their_mean_size": 9.9}}}]}